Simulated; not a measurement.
{"formula": "Ba2Sb2As", "space_group": "Immm", "property": "Bader charges", "method": {"name": "r²SCAN+rVV10, with Bader's analysis of the density", "program": "our DFT code", "known_error": "In our tests on over 100 crystals, our DFT code's and VASP's mean charges of an element differed by 0.01 e in the median, and by about 0.3 e at most, in perchlorates, where our DFT code's match a calculation with all the electrons."}, "notes": ["A Bader charge is not an oxidation state: in a salt it's usually smaller, and in an alloy it also counts how the atoms share the space.", "Our own script averages the atoms' charges, and gives any maximum of the density on a bond between two like atoms of a non-metal or metalloid to those atoms.", "Electrons between the atoms, as in an electride, count as an atom's unless the density has a maximum there.", "The values leave out spin–orbit coupling."], "structure": {"cell": {"a": 4.4, "b": 7.601, "c": 10.047}, "sites": [["Ba", "4i", 0, 0, 0.2661], ["Sb", "4g", 0, 0.2931, 0], ["As", "2b", 0, 0.5, 0.5]], "relaxed_in": "r²SCAN+rVV10", "starting_structure": "a guess, made by putting other elements into another crystal's structure, and relaxing or resizing it with learned potentials"}, "values": {"mean_charges_e": {"Ba": 1.26, "Sb": -0.88, "As": -0.76}, "mean_basin_volumes_Å3": {"Ba": 28.7, "Sb": 39.2, "As": 32.1}}, "ground_state": {"method": "r²SCAN+rVV10", "program": "our DFT code", "energy_above_hull_meV_per_atom": 125, "magnetic_order": "none"}, "run_times": {"this_property": ["Our DFT code, r²SCAN+rVV10 single point with Bader charges (5 atoms, 540 k-points): 20 s on 4 vCPUs (AMD EPYC)."]}}